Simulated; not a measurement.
{"property": "binding of a point defect to a dislocation", "host": "Nb", "host_structure": "bcc", "dislocation": "1/2⟨111⟩ 71° mixed dislocation", "burgers_vector": "1/2⟨111⟩, 2.83 Å long", "line": "⟨111⟩", "glide_plane": "{110}", "defect": "Sc in place of Nb", "series": ["Substitutes for Nb, and its vacancy, at the 1/2⟨111⟩ 71° mixed dislocation in Nb, by defect", "Sc in place of Nb at the dislocations of Nb, by dislocation", "Substitutional Sc at the 1/2⟨111⟩ 71° mixed dislocation in bcc elements, by host"], "definition": "The defect's energy in the perfect crystal less that at its best place found at the core, each over the same cell without it, so that a positive value means attraction. The defect is defined by the atoms added and removed, and may take any shape.", "cell": "A periodic cell of 414 atoms, 8.5 Å long along the line, has two straight dislocations of opposite sign. Each lies 19 Å from the nearest other, and the cell was strained to cancel its mean normal stresses across the line, which leaves shear stresses of up to 0.2 GPa. One dislocation takes the defect.", "method": "Plane-wave PAW DFT in our DFT code, at 0 K, with no vibrations or spin–orbit coupling. Every run has a cutoff of 330 eV (the middle of its fade, and below the program's default for many elements) and Gaussian smearing of 0.25 eV. PBEsol relaxed the structures, at its own lattice. The values in r²SCAN and RPBE are single points on those, scaled to each one's own volume. Each supercell's energy follows our DFT code's search for lower electronic states, magnetic ones included. The reference is a perfect supercell of 216 atoms with the same length along the line. Forces are under 0.02 eV/Å, with the atoms over 11 Å across the line from the defect held, on a 1×1×2 k-mesh that is shifted by a quarter step. Half-shifted meshes of 2×2×7 and 3×3×7 in the two cells, run from the same moments with no new search, change PBEsol's binding by +0.00 eV, which is added to each method's value. They also decide between places within 0.08 eV.", "search": "At the core the learned potential PET-MAD made 32 relaxations, from unlike sites and from random leaps. DFT relaxed 4 structures: the lowest of those and some sites picked for their strain or bonding. The perfect crystal was searched likewise, with 1 in DFT.", "known_errors": "This kind of calculation narrowly missed its check against measurements. r²SCAN gave 9 of 13 bindings within a factor of 1.5 (median error 18%), while H in Al, N in Fe, O in Ta and Ag in Al were 36 to 70% too weak. Differences between like cases had 13 of 16 signs right, but a median error of 53%, where 50% was allowed. That covers only the hosts Al, Fe, Ni, Cu, Ag, Ta and W. In a test with embedded-atom potentials, this cell bound a vacancy 14% more strongly in W and 15% more strongly in Fe than a cell over twice as wide. In 5 DFT repeats, a line at least half as long again changed the binding by 0.015 eV (3%) on average. In 11 random cases, a search twice as wide and from another seed changed none by over 0.03 eV (3%). On nine bindings in Al, Cu, Mo and W, eight of them in smaller cells, r²SCAN in VASP differed by 0.012 eV (2%) on average, and by at most 0.035 eV (9%). On 27 in Al, Nb and Ta it differed by 0.029 eV (4%) on average, and most for Fe, whose moments differed too: by 0.12 eV (14%) in Ta, and by 0.23 eV in Nb, where our DFT code found no binding. In 58 tests of r²SCAN, PBEsol and RPBE on small cells, these settings gave forces within 0.5% of those at 600 eV with the default cores.", "binding_energy_eV": {"PBEsol": 0.51, "r²SCAN": 0.5, "RPBE": 0.51}, "agreement": "All find attraction. They span 0.01 eV, or 2% of their mean size.", "by_place": {"about": "PBEsol's binding at each unlike place that it relaxed, on the relaxations' mesh, plus the finer meshes' change of the best place's binding. So the other rows can be 0.1 eV off.", "columns": ["x from the core's middle (Å)", "y", "the clean site's volume (% over the crystal's)", "nearest atoms", "binding (eV)"], "rows": [[1.4, 1.8, 10.0, "14 Nb at 2.87–3.57 Å", 0.51], [-4.3, 2.0, 3.4, "14 Nb at 2.83–3.53 Å", 0.22], [1.2, -0.6, -4.1, "11 Nb at 2.61–3.26 Å", 0.03], [14.1, 0.1, -0.1, "14 Nb at 2.89–3.28 Å", 0.0, "between the dislocations"]]}, "structures_in_PBEsol": {"about": "Of the main states. Atoms are given in Å from the guest, with z along the line, and at the core y normal to {110}. The crystal's nearest neighbours are 2.83 Å apart. A Löwdin charge depends on its basis, and suits only a comparison of the two places.", "clean_core": {"atoms_unlike_the_crystal's_by_common_neighbour_analysis_in_2.83_ang_of_line": {"other": 4}}, "at_the_core": {"ang_from_the_core's_middle": 2.3, "side": "away from the extra half-plane (stretched)", "clean_site's_Voronoi_volume_percent_over_the_crystal's": 10.0, "nearest_atoms": "14 Nb at 2.87–3.57 Å", "ang_off_its_site": 0.11, "host_atoms_that_moved_over_0.3_bonds": 0, "Lowdin_charge_e": 0.36, "moment_added_to_the_cell_muB": 0.0, "atoms": ["Sc 0.00 0.00 0.00", "Nb -1.47 2.32 0.82", "Nb -0.17 -2.57 1.33", "Nb 1.44 2.36 -0.98", "Nb 0.04 0.01 -2.93", "Nb 0.07 -0.03 2.95", "Nb -0.18 -2.55 -1.53", "Nb 3.05 0.22 1.04", "Nb 2.23 -2.26 -0.68", "Nb 1.40 2.30 1.88", "Nb -3.05 0.05 -1.23", "Nb -1.42 2.25 -2.03", "Nb -3.01 0.05 1.62", "Nb 3.02 0.21 -1.79", "Nb -2.55 -2.47 0.37", "Nb 2.22 -2.24 2.15"]}, "in_the_perfect_crystal": {"nearest_atoms": "14 Nb at 2.89–3.27 Å", "ang_off_its_site": 0.0, "host_atoms_that_moved_over_0.3_bonds": 0, "Lowdin_charge_e": 0.32, "moment_added_to_the_cell_muB": 0.0, "atoms": ["Sc 0.00 0.00 0.00", "Nb 0.00 0.00 -2.89", "Nb 0.00 0.00 2.89", "Nb -2.74 0.00 -0.96", "Nb 1.37 -2.37 -0.96", "Nb 2.74 0.00 0.96", "Nb -1.37 2.37 0.96", "Nb -1.37 -2.37 0.97", "Nb 1.37 2.38 -0.97", "Nb 2.66 0.00 -1.88", "Nb -2.66 0.00 1.88", "Nb -1.33 -2.31 -1.88", "Nb 1.34 -2.31 1.88", "Nb -1.33 2.31 -1.88", "Nb 1.34 2.31 1.88"]}}, "run_times": ["PBEsol relaxation of the host alone in the dipole's cell, with a search for lower electronic states, in our DFT code (414 atoms): 89 s on one H100.", "a search of a defect's sites and shapes, with the learned potential PET-MAD, 2 runs (216 to 414 atoms): 80 to 91 s each on 16 vCPUs (AMD EPYC).", "PBEsol relaxation of the defect in the dipole's cell, with a search for lower electronic states, in our DFT code, 4 runs (414 atoms): 91 to 98 s each on one H100.", "PBEsol single point of the host alone in the dipole's cell, on a finer mesh, in our DFT code (414 atoms): 35 s on one H100.", "PBEsol single point of the defect in the dipole's cell, on a finer mesh, in our DFT code (414 atoms): 33 s on one H100.", "r²SCAN single point of the defect in the dipole's cell, with a search for lower electronic states, in our DFT code (414 atoms): 145 s on one H100.", "r²SCAN single point of the host alone in the dipole's cell, with a search for lower electronic states, in our DFT code (414 atoms): 125 s on one H100.", "RPBE single point of the defect in the dipole's cell, with a search for lower electronic states, in our DFT code (414 atoms): 79 s on one H100.", "RPBE single point of the host alone in the dipole's cell, with a search for lower electronic states, in our DFT code (414 atoms): 71 s on one H100.", "PBEsol relaxation of the host alone in the perfect supercell, with a search for lower electronic states, in our DFT code (216 atoms): 707 s on 16 vCPUs (AMD EPYC).", "PBEsol relaxation of the defect in the perfect supercell, with a search for lower electronic states, in our DFT code (216 atoms): 34 s on one H100.", "PBEsol single point of the host alone in the perfect supercell, on a finer mesh, in our DFT code (216 atoms): 22 s on one H200.", "PBEsol single point of the defect in the perfect supercell, on a finer mesh, in our DFT code (216 atoms): 21 s on one H100.", "r²SCAN single point of the defect in the perfect supercell, with a search for lower electronic states, in our DFT code (216 atoms): 44 s on one H100.", "r²SCAN single point of the host alone in the perfect supercell, with a search for lower electronic states, in our DFT code (216 atoms): 1,597 s on 16 vCPUs (AMD EPYC).", "RPBE single point of the defect in the perfect supercell, with a search for lower electronic states, in our DFT code (216 atoms): 27 s on one H100.", "RPBE single point of the host alone in the perfect supercell, with a search for lower electronic states, in our DFT code (216 atoms): 891 s on 16 vCPUs (AMD EPYC)."]}